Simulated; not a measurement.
{"property": "local vibrational modes of a defect", "host": "silicon", "formula": "Si", "defect": "Au on a site of Si paired with an interstitial F", "symbol": "Au_Si–F_i", "charge": "+2", "space_group_of_the_host": "Fd-3m", "series": ["Local modes of an interstitial F paired with another defect, in silicon", "Local modes of Au_Si–F_i in silicon, by charge", "Local modes of Au_Si–F_i(+2) across hosts"], "method": "Every value is calculated by DFT, and not measured, in the plane-wave PAW program VASP 6.6.1, and is in the meta-GGA r²SCAN unless it's under another method's name. The cell has 216 sites, on the lattice of r²SCAN in our DFT code, with one mean-value k-point, a cutoff of 500 eV and the PAW files Au_sv_GW, F_GW_new and Si. Its charge has a uniform background, and its forces no correction for that. Each run began with a rough one in PBEsol, from neutral atoms, whose mismatch in charge can set off a BRMIX warning there. The form and spin that it starts from were the lowest at this charge in HSE06, in a search of many sites, shapes and spins in our DFT code, on an earlier build, in which this charge is stable for some Fermi levels. That leaves out states whose carrier spreads into the host's bands. Such a search misses a lower form in about 4% of cases. r²SCAN relaxed that start, and moved the light atom (F#1) by ±0.02 Å along three axes. The other force constants began as the perfect supercell's in r²SCAN, with guessed springs for new bonds. Those that a local mode needs were then calculated, by further moves along it, until at least 95% of it lay along calculated moves. That analysis is by our own code. To compare methods, r²SCAN, the screened hybrid HSE06 and the GGAs PBEsol and RPBE were each set to relax the defect in a cell of 64 sites with one k-point, and to move it there along the highest of those modes, up to three (only the highest of a degenerate set), allowing for a small change in their shape. All keep that one lattice. Each method's own would change its values. There is no dispersion term, spin–orbit coupling, temperature or zero-point expansion of the lattice.", "lab_check": "For modes of heavier atoms, r²SCAN passed a check against 45 measured lines in semiconductors, with none in an oxide. It found no mode for one. Its harmonic values of the rest were 2.0% off on average and 9% at worst, and its changes between defects in one host were 8% off, with the right sign in 269 of the 270 that were over 3%. HSE06 was about 2% off, and PBEsol and RPBE 3 to 4% too low. Over both H and heavier atoms, 45 isotope shifts were 4.6% off. Most of the measured lines were read in abstracts, reviews and tables, and no mode in a gap of the host's bands was among them.", "known_error": "In four defects in silicon, a 2×2×2 k-mesh changed the local modes in this cell by at most 1.3%. But it changed the two of H beside Pt by 6% and 25%, and H beside Ag didn't converge on it, so a defect with a deep level and a soft bond can be much further off. Harder PAW files at 950 eV changed 115 defects' modes by 0.5% on average and 7% at most. Moving every atom changed three defects' by at most 0.2%. A mode near a band's edge can count as local in one cell and not in another, and one can be missed if it's weakly localised, above all in a gap, or if it lies mostly on a displaced neighbour. Under 1,000 cm⁻¹ HSE06's values, which come from its forces, are now and then rough. ", "definitions": "A local mode here lies outside the perfect crystal's phonon bands (over 1% above their top, or in a gap and 2.5% clear of them), and has at least 30% of its kinetic energy on the light atoms and their neighbours. The defect's other atoms may have modes of their own, which are given apart, and only where they were calculated and lie over 2% above the bands. The point group is that of the atoms within about 3 Å of the defect, to 0.05 Å. Modes that it makes degenerate are given as one, at their mean, since the cell's shape and its k-points can split them, and can lower the point group too. Wavenumbers are harmonic unless they're called anharmonic, and are for each element's commonest isotope. Whether a mode shows in infrared absorption or Raman scattering isn't calculated. A light atom's force constants and own wavenumbers are with every other atom held, along its three principal axes, and aren't lines of a spectrum. Its quartiles are those of the wavenumbers among which its kinetic energy along that axis is shared once all atoms move. Inside the host's bands these are rough, since they rest mostly on the perfect crystal's force constants, and are no sharp lines. A small v is a vacancy.", "notes": ["In the search this charge was stable over less than 0.15 eV of Fermi levels in HSE06 and not stable in r²SCAN, so it may not occur in equilibrium."], "structure_in_r²SCAN": {"shape": "One Au lies between the sites, with 6 Si at 2.46 to 2.84 Å and 1 F at 2.61 Å. One F lies between the sites, with 1 Si at 1.63 Å. A 4-fold site of Si is empty, 1.53 Å from the Au and 1.08 Å from the F. Those two atoms are 2.61 Å apart.", "point_group": "Cs, but within 0.15 Å of C3v", "atoms_Å": {"F#1": "0.000 0.000 0.000", "Si#2": "-0.961 -0.955 0.901", "Au#3": "1.481 1.487 -1.556"}, "largest_force_left_eV/Å": 0.006}, "electrons_in_r²SCAN": {"net_spin_μB": 0, "least_gap_within_one_spin_at_the_k_point_eV": 0.56, "energies_of_other_net_spins_above_it_unrelaxed_with_64_sites_and_one_k_point_eV": {"2 μB": 0.97}}, "top_of_the_host's_phonon_bands_in_r²SCAN": "519 cm⁻¹, from the force constants of a perfect cell of 216 sites.", "local_modes": [{"r²SCAN_wavenumber_cm⁻¹": 796, "degeneracy": 1, "lies": "53% above the host's phonon bands", "motion": "It mainly stretches Si#2–F#1.", "shares_of_its_kinetic_energy": {"F#1": 0.61, "Si#2": 0.39}, "moves_for_a_longest_of_1": {"F#1": "0.59 0.58 -0.56", "Si#2": "-0.39 -0.39 0.36"}, "changes_of_bonds_with_those_moves": {"F#1–Si#2": 1.66}, "direction_of_F#1's_move": "1° from a ⟨111⟩ direction", "isotopes_in_r²SCAN": [{"change": "³⁰Si in place of ²⁸Si at Si#2", "wavenumber_cm⁻¹": 786, "shift_cm⁻¹": -10.3}], "by_method_with_64_sites_and_one_k_point_cm⁻¹": {"r²SCAN": 813, "HSE06": 818, "PBEsol": 773, "RPBE": 771}, "methods'_range_as_%_of_their_mean": 5.9}], "light_atoms_in_r²SCAN": [{"atom": "F#1", "neighbours_Å": {"Si#2": 1.626}, "principal_axes": [{"axis": "-0.59 -0.58 0.56", "force_constant_eV/Å²": 28.9, "own_wavenumber_cm⁻¹": 643, "quartiles_cm⁻¹": [240, 800, 800]}, {"axis": "-0.74 0.67 -0.08", "force_constant_eV/Å²": 0.96, "own_wavenumber_cm⁻¹": 117, "quartiles_cm⁻¹": [50, 50, 120]}, {"axis": "0.33 0.46 0.82", "force_constant_eV/Å²": 0.93, "own_wavenumber_cm⁻¹": 115, "quartiles_cm⁻¹": [50, 50, 120]}]}], "bonds_by_method_with_64_sites_and_one_k_point_Å": {"F#1–Si#2": {"r²SCAN": 1.622, "HSE06": 1.619, "PBEsol": 1.638, "RPBE": 1.643}}, "host_crystal": {"primitive_cell_Å": ["0.0000 2.7221 -2.7221", "-2.7221 -2.7221 0.0000", "0.0000 2.7221 2.7221"], "supercell_matrices": {"216 sites": [[-3, -6, -3], [-3, 0, 3], [-3, 0, -3]], "64 sites": [[-2, -4, -2], [-2, 0, 2], [-2, 0, -2]]}}, "run_times": ["r²SCAN relaxation, force constants and local modes, in VASP, in the main cell (217 atoms): 3,949 s on 32 vCPUs (AMD EPYC).", "r²SCAN relaxation and displacements, in VASP, in the small cell (65 atoms): 442 s on 16 vCPUs (AMD EPYC).", "HSE06 relaxation and displacements, in VASP, in the small cell (65 atoms): 708 s on 16 vCPUs (AMD EPYC).", "PBEsol relaxation and displacements, in VASP, in the small cell (65 atoms): 122 s on 16 vCPUs (Intel Xeon).", "RPBE relaxation and displacements, in VASP, in the small cell (65 atoms): 191 s on 16 vCPUs (AMD EPYC).", "r²SCAN single point at another spin, in VASP, in the small cell (65 atoms): 60 s on 16 vCPUs (AMD EPYC)."]}